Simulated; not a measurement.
{"series": "Adsorption of compounds of Al on a free sheet of graphene", "what_changes": "the ligands", "about": "These values are gathered from the members' own records, and the series may have further members that aren't given here. A pair of members is compared in the methods that have both. The methods disagree on it if two put it in opposite orders, each by more than any stated margin, and it's otherwise too close to tell if one is within that margin. Signs are counted likewise. A percentage is null where the mean size is within the margin. Agreement between methods doesn't show that they're right.", "quantities": [{"quantity": "adsorption energy, in eV", "methods_and_checks": ["Plane-wave PAW DFT, with one adsorbate in a periodic slab's cell. A learned potential proposed the poses, r²SCAN+rVV10 relaxed the best, and the other functionals took its lowest structure, which they relaxed again on metals and left as it was elsewhere, so another form may be lower in them. Each value is for the lowest structure found in which the adsorbate stays whole, counted from the clean slab and the free adsorbate, and is negative for binding. A member that reacted in every start, or in effect in its lowest structure, is missing. Reactions weren't searched for and no barrier was calculated, so a member with no remark on a lower product may be only metastable too. Members can also differ in their cell, as each one's coverage shows, and unlike surfaces in their slab's thickness and in how fully they're ended."], "members": [{"member": "AlCl3", "note": "0.8 per nm²; no bond to the surface; counted from the monomer, though its vapour can be largely dimers; its class is unchecked against measurements", "r²SCAN+rVV10": -0.52, "rev-vdW-DF2": -0.49, "RPBE-D3": -0.48}, {"member": "AlMe2Cl", "note": "0.8 per nm²; no bond to the surface; counted from the monomer, though its vapour can be largely dimers; its class is unchecked against measurements", "r²SCAN+rVV10": -0.5, "rev-vdW-DF2": -0.48, "RPBE-D3": -0.48}, {"member": "AlEt3", "note": "0.8 per nm²; no bond to the surface; counted from the monomer, though its vapour can be largely dimers; its class is unchecked against measurements", "r²SCAN+rVV10": -0.69, "rev-vdW-DF2": -0.68, "RPBE-D3": -0.69}], "agreement": {"margin": 0.05, "all methods": {"on_each_member's_sign": {"agree": 3, "disagree": 0}, "on_each_pair's_order": {"agree": 2, "disagree": 0, "too_close_to_tell": 1}}, "rev-vdW-DF2 against r²SCAN+rVV10": {"on_each_member's_sign": {"agree": 3, "disagree": 0}, "on_each_pair's_order": {"agree": 2, "disagree": 0, "too_close_to_tell": 1}, "mean_difference": 0.02, "mean_absolute_difference_as_percent_of_the_mean_size": 3.5, "mean_absolute_difference_in_changes_between_members_as_percent_of_their_mean_size": 10.5}, "RPBE-D3 against r²SCAN+rVV10": {"on_each_member's_sign": {"agree": 3, "disagree": 0}, "on_each_pair's_order": {"agree": 2, "disagree": 0, "too_close_to_tell": 1}, "mean_difference": 0.02, "mean_absolute_difference_as_percent_of_the_mean_size": 3.5, "mean_absolute_difference_in_changes_between_members_as_percent_of_their_mean_size": 21.1}}}]}